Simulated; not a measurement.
{"property": "migration barrier, by several methods", "host": "Ge", "host_structure": "diamond-cubic", "defect": "interstitial C", "charge": 0, "unpaired_electrons": 2, "definition": "The highest point of the lowest path that was found on which the guest can travel without end in at least one direction, counted from the defect's lowest form (a form is a relaxed local minimum), at a fixed charge and spin. As for diffusion in equilibrium, the path needn't pass through that form, though a guest that starts there has to get out of it first. The guest may take a host atom's site while that atom stays beside it (within 3.3 Å for the lowest form, unless the path has a lower one, and about 4.7 Å on the way, or 0.3 Å more in the larger cell). It leaves out the energy to form the defect, and any trapping at others. That path is r²SCAN's, for travel in all three dimensions. A rough first look in r²SCAN tried the charges +4, +2, 0 and −2, and set aside +4 and +2, for which it had no lowest form that held its carriers. This one was taken as the lowest of the rest over part of the gap. It needn't be the stable one at a given Fermi level.", "in_every_method": "The structures are r²SCAN's, in fixed supercells on the host's r²SCAN lattice, and the other methods' values are at those. A method shares the doubts of those that it builds on. There is no zero-point, thermal or spin–orbit term, and the two functionals have no added dispersion term. The number of unpaired electrons is held.", "check_against_measurements": "The measured barriers were of guests and vacancies, mostly in silicon, all under 2.1 eV, and none of a halogen. RPA+ and CCSD(T) came no nearer than r²SCAN. The search can miss a lower form or path, which no later method would mend, and a measured barrier can include trapping or be along a harder direction.", "methods": [{"method": "r²SCAN", "program": "dft", "how": "Plane-wave PAW DFT, on the host's r²SCAN lattice, with the supercell fixed and all atoms free. Forms were relaxed from many starts and joined by climbing-image elastic bands, in r²SCAN at 420 eV, in 64 sites with 2×2×2 k-points. The search then went on from its low forms and hops in 216 sites with one mean-value k-point. In all it took 125 relaxations and 102 bands in r²SCAN. r²SCAN's barrier is from single points on the deciding structures, at 520 eV with 2×2×2 k-points. Those runs were made earlier, and aren't among the times below.", "known_error": "It missed 20 measured barriers in covalent semiconductors by 0.11 eV on average (at worst 0.75 too low).", "barrier_eV": 0.54}, {"method": "HSE06", "program": "dft", "how": "r²SCAN's value, plus the change from r²SCAN to HSE06 in self-consistent single points, in 64 sites at 520 eV with 2×2×2 k-points.", "known_error": "It missed 20 measured barriers in covalent semiconductors by 0.14 eV on average (at worst 0.76 too low).", "barrier_eV": 0.58}, {"method": "RPA+ on r²SCAN's orbitals", "program": "dft", "how": "r²SCAN's value, plus the change from r²SCAN to exact exchange with random-phase correlation and a local short-range correction, evaluated once on r²SCAN's orbitals. That is for the whole cell of 64 sites at 500 eV, without the cores' correlation, at the one k-point (½, ½, 0).", "known_error": "It missed 19 measured barriers in covalent semiconductors by 0.11 eV on average (at worst 0.78 too low). Another k-point moved its change by up to 0.24 eV in a test with a small gap, and by 0.03 or less in four others.", "barrier_eV": 0.54, "each_run_with_its_scf": ["49.2 minutes on 32 vCPUs, with 33 GiB", "46.3 minutes on 32 vCPUs, with 33 GiB"]}, {"method": "RPA+ on HSE06's orbitals", "program": "dft", "how": "HSE06's value, plus the change from HSE06 to exact exchange with random-phase correlation and a local short-range correction, evaluated once on HSE06's orbitals. That is for the whole cell of 64 sites at 500 eV, without the cores' correlation, at the one k-point (½, ½, 0).", "known_error": "It missed 20 measured barriers in covalent semiconductors by 0.11 eV on average (at worst 0.77 too low). Other k-points moved its change by up to 0.05 eV in five hops in Si and Ge.", "doubts": ["Some of these results are doubtful; see the notes after them."], "barrier_eV": 0.53, "each_run_with_its_scf": ["62.1 minutes on 60 vCPUs, with 48 GiB", "44.7 minutes on 60 vCPUs, with 48 GiB"], "notes_on_the_results": {"doubts": ["The program warned of gap_may_close, as given below."]}}, {"method": "CCSD(T) embedded in RPA+", "program": "dft", "how": "The value in RPA+ on HSE06's orbitals, plus the change when coupled cluster with singles, doubles and perturbative triples replaces it for a region around the defect, in the same cell and at the same k-point. It keeps about 8 to 11 virtual natural orbitals for each occupied one, with an MP2 correction for more. The rest of the crystal stays in RPA+.", "known_error": "It missed 20 measured barriers in covalent semiconductors by 0.11 eV on average (at worst 0.73 too low). A larger region or more virtual orbitals moved it by up to 0.03 eV in five simple closed-shell hops.", "why_null": "It wasn't run, since a region of whole shells, with all the nearest neighbours of the atoms that change, would have over about 33 occupied orbitals, the limit that was set for these machines' memory.", "barrier_eV": null}], "warnings_in_those_runs": {"gap_may_close": "In an SCF for embedding: The band gap may be spurious or overestimated because this calculation uses exact exchange with too few k-points."}, "structures": {"about": "r²SCAN's places in the smaller cell, in Å, of the atoms near the change, at the minimum and then at the saddle, where like atoms are paired by nearness. The saddle needn't lie beside the minimum, so the arrows needn't show a single hop, and an atom's periodic image may be nearer to the guest than the place that is shown.", "unit_cell_ang": [[5.675, 0.0, 0.0], [0.0, 5.675, 0.0], [0.0, 0.0, 5.675]], "supercell_ang": [[0.0, -11.35, 0.0], [-11.35, 0.0, 0.0], [0.0, 0.0, -11.35]], "atoms": ["C 0.00 0.00 0.00 → 0.33 -0.09 0.33", "Ge 1.30 -0.57 1.30 → 1.57 -0.70 1.58", "Ge -2.64 1.01 -2.64 → -2.86 1.05 -2.86", "Ge -0.30 1.83 -0.30 → -0.27 1.54 -0.27", "Ge -1.28 -0.69 -1.28 → -1.41 -0.35 -1.41", "Ge -1.52 2.72 1.55 → -1.52 2.64 1.48", "Ge 1.55 2.72 -1.52 → 1.47 2.64 -1.52", "Ge -0.03 -1.85 2.88 → 0.02 -1.91 2.97", "Ge 2.88 -1.85 -0.03 → 2.97 -1.91 0.03", "Ge 0.07 -1.90 -2.89 → 0.04 -1.76 -2.80", "Ge -2.89 -1.90 0.07 → -2.81 -1.76 0.04", "Ge -4.18 -0.30 -4.18 → -4.28 -0.36 -4.28", "Ge -1.37 2.46 -4.19 → -1.42 2.48 -4.25", "Ge -4.19 2.46 -1.37 → -4.25 2.48 -1.42", "Ge 2.71 1.01 2.72 → 2.82 1.03 2.82"]}, "run_times": ["r²SCAN single point, in the DFT code, 2 runs (65 atoms): 58 to 98 s each on 16 vCPUs (AMD EPYC).", "HSE06 single point, in the DFT code, 2 runs (65 atoms): 449 to 547 s each on 16 vCPUs (AMD EPYC).", "RPA+ single point on r²SCAN's orbitals, in the DFT code, 2 runs (65 atoms): 2,777 to 2,956 s each on 32 vCPUs (AMD EPYC).", "RPA+ single point on HSE06's orbitals, in the DFT code, 2 runs (65 atoms): 2,681 to 3,730 s each on 60 vCPUs (AMD EPYC, Intel Xeon)."]}